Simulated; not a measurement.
{"series": "Reactions with Al(C2H5)3 in the gas: exchange of ligands, by its Al–C2H5, at a precursor's F", "what_changes": "the precursor, which may be a fragment of one or the product of its earlier exchanges, and may never have been made", "about": "These values are gathered from the members' own records, and the series may have further members that aren't given here. A pair of members is compared in the methods that have both. The methods disagree on it if two put it in opposite orders, each by more than any stated margin, and it's otherwise too close to tell if one is within that margin. Signs are counted likewise. A percentage is null where the mean size is within the margin. Agreement between methods doesn't show that they're right.", "quantities": [{"quantity": "the reaction's enthalpy at 298 K, in kJ/mol", "methods_and_checks": ["Single points in def2-TZVPD in PySCF, on ωB97X-D3(BJ) structures (or in a few cases ωB97X-V's) that the learned potential OrbMol-v2 proposed, with harmonic thermal terms. Each is one reaction of free molecules in the gas, which was listed by rule, and the pair may react faster in another way. Against measurements on small molecules, ωB97M-V missed three of our five marks. Its reaction enthalpies are off by 7 kJ/mol on average (8%) in 27 cases with no transition metal, which passed, and by 20 (24%) in 14 with one, which missed. Its 16 rates of abstraction are off threefold on average, which passed. Its 12 other rates are off twentyfold, and their changes between like cases by 106%, which missed. The worst are its only two of transition metals: Ti(NMe2)4 with NH3 is ten million times too slow, for no known reason, and Fe(CO)4 with H2, which changes spin, 20,000 times too fast. Its 20 activation energies are off by 7 kJ/mol (42%), which missed. In that order CCSD(T), which lacks that Ti case, is off by 6%, 16%, elevenfold, eightfold and 21%. Four more cases have no calculated rate. Nearly all the rates are of silanes and germanes, and none is of Mo, W, Ru, Rh or Ir, nor of an exchange between centres, a silylation, an addition to an oxo or a transfer of O."], "members": [{"member": "AlF3 + Al(C2H5)3 → Al(C2H5)F2 + Al(C2H5)2F", "note": "Its own record has doubts.", "ωB97M-V": -38.2, "PW6B95-D3(BJ)": -39.2, "PBE0-D3(BJ)": -37.7, "r²SCAN-D4": -36.5}, {"member": "GaF3 + Al(C2H5)3 → Ga(C2H5)F2 + Al(C2H5)2F", "note": "Its own record has doubts.", "ωB97M-V": -147.0, "PW6B95-D3(BJ)": -148.4, "PBE0-D3(BJ)": -144.7, "r²SCAN-D4": -146.6}, {"member": "HfF4 + Al(C2H5)3 → Hf(C2H5)F3 + Al(C2H5)2F", "note": "Its own record has doubts.", "ωB97M-V": 12.8, "PW6B95-D3(BJ)": 9.9, "PBE0-D3(BJ)": 12.6, "r²SCAN-D4": 13.1}, {"member": "InF3 + Al(C2H5)3 → In(C2H5)F2 + Al(C2H5)2F", "note": "Its own record has doubts.", "ωB97M-V": -170.5, "PW6B95-D3(BJ)": -174.8, "PBE0-D3(BJ)": -170.8, "r²SCAN-D4": -171.7}, {"member": "IrF6 + Al(C2H5)3 → Ir(C2H5)F5 + Al(C2H5)2F (IrF6 as a quartet) (Ir(C2H5)F5 as a quartet)", "note": "Its own record has doubts.", "ωB97M-V": -234.6, "PW6B95-D3(BJ)": -232.4, "PBE0-D3(BJ)": -222.0, "r²SCAN-D4": -214.9}, {"member": "MoF5 + Al(C2H5)3 → Mo(C2H5)F4 + Al(C2H5)2F", "note": "Its own record has doubts.", "ωB97M-V": -137.1, "PW6B95-D3(BJ)": -140.4, "PBE0-D3(BJ)": -134.3, "r²SCAN-D4": -129.8}, {"member": "MoF6 + Al(C2H5)3 → Mo(C2H5)F5 + Al(C2H5)2F", "ωB97M-V": -103.2, "PW6B95-D3(BJ)": -107.5, "PBE0-D3(BJ)": -96.2, "r²SCAN-D4": -83.1}, {"member": "MoO2F2 + Al(C2H5)3 → MoO2(C2H5)F + Al(C2H5)2F", "ωB97M-V": -88.4, "PW6B95-D3(BJ)": -91.0, "PBE0-D3(BJ)": -87.3, "r²SCAN-D4": -82.4}, {"member": "MoOF4 + Al(C2H5)3 → MoO(C2H5)F3 + Al(C2H5)2F", "note": "Its own record has doubts.", "ωB97M-V": -100.5, "PW6B95-D3(BJ)": -102.5, "PBE0-D3(BJ)": -96.0, "r²SCAN-D4": -87.8}, {"member": "NbF5 + Al(C2H5)3 → Nb(C2H5)F4 + Al(C2H5)2F", "note": "Its own record has doubts.", "ωB97M-V": -53.5, "PW6B95-D3(BJ)": -57.5, "PBE0-D3(BJ)": -51.8, "r²SCAN-D4": -48.2}, {"member": "ReF6 + Al(C2H5)3 → Re(C2H5)F5 + Al(C2H5)2F", "note": "Its own record has doubts.", "ωB97M-V": -132.2, "PW6B95-D3(BJ)": -134.8, "PBE0-D3(BJ)": -126.4, "r²SCAN-D4": -120.6}, {"member": "RuF5 + Al(C2H5)3 → Ru(C2H5)F4 + Al(C2H5)2F (RuF5 as a quartet) (Ru(C2H5)F4 as a quartet)", "note": "Its own record has doubts.", "ωB97M-V": -334.3, "PW6B95-D3(BJ)": -331.9, "PBE0-D3(BJ)": -321.5, "r²SCAN-D4": -307.3}, {"member": "RuOF4 + Al(C2H5)3 → RuO(C2H5)F3 + Al(C2H5)2F", "note": "Its own record has doubts.", "ωB97M-V": -269.9, "PW6B95-D3(BJ)": -270.5, "PBE0-D3(BJ)": -260.6, "r²SCAN-D4": -249.5}, {"member": "SiF4 + Al(C2H5)3 → SiF3CH2CH3 + Al(C2H5)2F", "ωB97M-V": -76.9, "PW6B95-D3(BJ)": -77.1, "PBE0-D3(BJ)": -76.8, "r²SCAN-D4": -75.5}, {"member": "TaF5 + Al(C2H5)3 → Ta(C2H5)F4 + Al(C2H5)2F", "ωB97M-V": -43.1, "PW6B95-D3(BJ)": -46.9, "PBE0-D3(BJ)": -42.3, "r²SCAN-D4": -40.3}, {"member": "TiF4 + Al(C2H5)3 → Ti(C2H5)F3 + Al(C2H5)2F", "note": "Its own record has doubts.", "ωB97M-V": -25.2, "PW6B95-D3(BJ)": -27.2, "PBE0-D3(BJ)": -20.5, "r²SCAN-D4": -17.2}, {"member": "WF6 + Al(C2H5)3 → W(C2H5)F5 + Al(C2H5)2F", "ωB97M-V": -47.6, "PW6B95-D3(BJ)": -52.3, "PBE0-D3(BJ)": -45.6, "r²SCAN-D4": -40.7}, {"member": "WOF4 + Al(C2H5)3 → WO(C2H5)F3 + Al(C2H5)2F", "note": "Its own record has doubts.", "ωB97M-V": -77.5, "PW6B95-D3(BJ)": -79.4, "PBE0-D3(BJ)": -75.3, "r²SCAN-D4": -70.4}, {"member": "ZrF4 + Al(C2H5)3 → Zr(C2H5)F3 + Al(C2H5)2F", "note": "Its own record has doubts.", "ωB97M-V": 16.4, "PW6B95-D3(BJ)": 12.7, "PBE0-D3(BJ)": 15.8, "r²SCAN-D4": 15.9}], "agreement": {"margin": 4.0, "all methods": {"on_each_member's_sign": {"agree": 19, "disagree": 0}, "on_each_pair's_order": {"agree": 165, "disagree": 1, "too_close_to_tell": 5}}, "PW6B95-D3(BJ) against ωB97M-V": {"on_each_member's_sign": {"agree": 19, "disagree": 0}, "on_each_pair's_order": {"agree": 168, "disagree": 0, "too_close_to_tell": 3}, "mean_difference": -2.14, "mean_absolute_difference_as_percent_of_the_mean_size": 2.4, "mean_absolute_difference_in_changes_between_members_as_percent_of_their_mean_size": 2.2}, "PBE0-D3(BJ) against ωB97M-V": {"on_each_member's_sign": {"agree": 19, "disagree": 0}, "on_each_pair's_order": {"agree": 167, "disagree": 0, "too_close_to_tell": 4}, "mean_difference": 3.64, "mean_absolute_difference_as_percent_of_the_mean_size": 3.4, "mean_absolute_difference_in_changes_between_members_as_percent_of_their_mean_size": 4.4}, "r²SCAN-D4 against ωB97M-V": {"on_each_member's_sign": {"agree": 19, "disagree": 0}, "on_each_pair's_order": {"agree": 165, "disagree": 0, "too_close_to_tell": 6}, "mean_difference": 8.26, "mean_absolute_difference_as_percent_of_the_mean_size": 7.6, "mean_absolute_difference_in_changes_between_members_as_percent_of_their_mean_size": 8.9}}}, {"quantity": "the enthalpy of the fastest path's highest saddle over the free reactants at 298 K, in kJ/mol", "methods_and_checks": ["Single points in def2-TZVPD in PySCF, on ωB97X-D3(BJ) structures (or in a few cases ωB97X-V's) that the learned potential OrbMol-v2 proposed, with harmonic thermal terms. Each is one reaction of free molecules in the gas, which was listed by rule, and the pair may react faster in another way. Against measurements on small molecules, ωB97M-V missed three of our five marks. Its reaction enthalpies are off by 7 kJ/mol on average (8%) in 27 cases with no transition metal, which passed, and by 20 (24%) in 14 with one, which missed. Its 16 rates of abstraction are off threefold on average, which passed. Its 12 other rates are off twentyfold, and their changes between like cases by 106%, which missed. The worst are its only two of transition metals: Ti(NMe2)4 with NH3 is ten million times too slow, for no known reason, and Fe(CO)4 with H2, which changes spin, 20,000 times too fast. Its 20 activation energies are off by 7 kJ/mol (42%), which missed. In that order CCSD(T), which lacks that Ti case, is off by 6%, 16%, elevenfold, eightfold and 21%. Four more cases have no calculated rate. Nearly all the rates are of silanes and germanes, and none is of Mo, W, Ru, Rh or Ir, nor of an exchange between centres, a silylation, an addition to an oxo or a transfer of O."], "members": [{"member": "HfF4 + Al(C2H5)3 → Hf(C2H5)F3 + Al(C2H5)2F", "note": "Its own record has doubts.", "ωB97M-V": -53.4, "PW6B95-D3(BJ)": -54.5, "PBE0-D3(BJ)": -44.9, "r²SCAN-D4": -49.1}, {"member": "IrF6 + Al(C2H5)3 → Ir(C2H5)F5 + Al(C2H5)2F (IrF6 as a quartet) (Ir(C2H5)F5 as a quartet)", "note": "Its own record has doubts.", "ωB97M-V": -245.4, "PW6B95-D3(BJ)": -240.5, "PBE0-D3(BJ)": -210.8, "r²SCAN-D4": -203.6}, {"member": "MoF6 + Al(C2H5)3 → Mo(C2H5)F5 + Al(C2H5)2F", "ωB97M-V": 5.6, "PW6B95-D3(BJ)": -16.5, "PBE0-D3(BJ)": -7.5, "r²SCAN-D4": -24.1}, {"member": "MoOF4 + Al(C2H5)3 → MoO(C2H5)F3 + Al(C2H5)2F", "note": "Its own record has doubts.", "ωB97M-V": -63.5, "PW6B95-D3(BJ)": -70.7, "PBE0-D3(BJ)": -59.0, "r²SCAN-D4": -60.3}, {"member": "ReF6 + Al(C2H5)3 → Re(C2H5)F5 + Al(C2H5)2F", "note": "Its own record has doubts.", "ωB97M-V": 12.4, "PW6B95-D3(BJ)": -5.0, "PBE0-D3(BJ)": 5.8, "r²SCAN-D4": -16.8}, {"member": "RuOF4 + Al(C2H5)3 → RuO(C2H5)F3 + Al(C2H5)2F", "note": "Its own record has doubts.", "ωB97M-V": -35.6, "PW6B95-D3(BJ)": -60.4, "PBE0-D3(BJ)": -53.3, "r²SCAN-D4": -80.1}, {"member": "SiF4 + Al(C2H5)3 → SiF3CH2CH3 + Al(C2H5)2F", "ωB97M-V": 23.8, "PW6B95-D3(BJ)": 19.2, "PBE0-D3(BJ)": 25.8, "r²SCAN-D4": 19.9}, {"member": "TiF4 + Al(C2H5)3 → Ti(C2H5)F3 + Al(C2H5)2F", "note": "Its own record has doubts.", "ωB97M-V": -57.3, "PW6B95-D3(BJ)": -61.3, "PBE0-D3(BJ)": -47.6, "r²SCAN-D4": -51.0}, {"member": "WF6 + Al(C2H5)3 → W(C2H5)F5 + Al(C2H5)2F", "ωB97M-V": 21.3, "PW6B95-D3(BJ)": 7.8, "PBE0-D3(BJ)": 17.0, "r²SCAN-D4": 4.8}, {"member": "WOF4 + Al(C2H5)3 → WO(C2H5)F3 + Al(C2H5)2F", "note": "Its own record has doubts.", "ωB97M-V": -37.4, "PW6B95-D3(BJ)": -40.5, "PBE0-D3(BJ)": -32.5, "r²SCAN-D4": -38.7}], "agreement": {"margin": 4.0, "all methods": {"on_each_member's_sign": {"agree": 8, "disagree": 2}, "on_each_pair's_order": {"agree": 39, "disagree": 3, "too_close_to_tell": 3}}, "PW6B95-D3(BJ) against ωB97M-V": {"on_each_member's_sign": {"agree": 8, "disagree": 2}, "on_each_pair's_order": {"agree": 40, "disagree": 1, "too_close_to_tell": 4}, "mean_difference": -9.29, "mean_absolute_difference_as_percent_of_the_mean_size": 18.5, "mean_absolute_difference_in_changes_between_members_as_percent_of_their_mean_size": 14.6}, "PBE0-D3(BJ) against ωB97M-V": {"on_each_member's_sign": {"agree": 9, "disagree": 1}, "on_each_pair's_order": {"agree": 40, "disagree": 2, "too_close_to_tell": 3}, "mean_difference": 2.25, "mean_absolute_difference_as_percent_of_the_mean_size": 19.1, "mean_absolute_difference_in_changes_between_members_as_percent_of_their_mean_size": 20.8}, "r²SCAN-D4 against ωB97M-V": {"on_each_member's_sign": {"agree": 8, "disagree": 2}, "on_each_pair's_order": {"agree": 39, "disagree": 3, "too_close_to_tell": 3}, "mean_difference": -6.95, "mean_absolute_difference_as_percent_of_the_mean_size": 32.5, "mean_absolute_difference_in_changes_between_members_as_percent_of_their_mean_size": 35.5}}}]}